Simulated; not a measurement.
{"formula": "SrSbF7", "space_group": "P-1", "property": "phonon spectrum", "method": {"name": "harmonic phonons by finite displacements in r²SCAN", "program": "The DFT code for the forces and phonopy 4.13 for the interpolation, with our own scripts for the force constants and sums", "known_error": "In our tests of r²SCAN on insulators without moments, the highest optical frequency at Γ, without any longitudinal shift, was typically 1.3% from the measured one (91 crystals) and the entropy at 298 K 1.2% (62), with nine in ten within about 6 and 4%, but one soft polar mode was 30% too low."}, "notes": ["The force constants are from frozen waves at 8 distinct wavevectors, on a superlattice that is at least 9 Å across.", "The LO–TO splitting is from Born charges and ε∞ found by perturbation theory with r²SCAN.", "The optical frequencies at Γ are without the shift of the longitudinal modes.", "On a superlattice under 10 Å across the displacements may be off by 5% or more, since it has few of the long waves on which they rest.", "The sums over the modes are given whether or not the crystal survives to each temperature, and leave out anharmonicity and thermal expansion.", "An instability between the calculated wavevectors could be missed, as could a weak one to a uniform strain.", "The Debye temperature is that of a Debye spectrum with the same mean frequency, and can lie far from the usual one, which rests on the sound waves.", "The dispersion's lines are in the reciprocal axes of the conventional cell, and run from Γ up to the wave that doubles the primitive cell. A point with * is interpolated, which is least sure for the lowest branches, and can make a real mode imaginary. At ζ = 0 the longitudinal modes have their shift for that direction. On a superlattice under 10 Å across, a low mode with * can be off by half or more, as one was in our test of HfVGe.", "Wavevectors q are in the reciprocal axes of the conventional cell.", "The values leave out spin–orbit coupling.", "The remaining notes are on the crystal's structure and ground state.", "The gap of a halide in r²SCAN is typically 25 to 35% too narrow, by our tests."], "caution": "The crystal's structure or ground state is in some doubt; see the notes after the results.", "values": {"has_imaginary_modes": false, "highest_frequency_cm-1": 712, "optical_frequencies_at_gamma_cm-1": [50, 62, 65, 72, 76, 84, 86, 92, 107, 110, 116, 126, 128, 132, 146, 163, 169, 183, 192, 196, 197, 204, 216, 244, 255, 258, 259, 262, 263, 271, 278, 281, 286, 296, 301, 302, 306, 306, 308, 549, 564, 568, 575, 625, 625, 626, 637, 640, 644, 681, 693], "highest_longitudinal_frequency_at_gamma_cm-1": 712, "frequencies_at_zone_boundary_cm-1": {"q = (0, 0, 1/2)": [29, 29, 44, 55, 57, 63, 65, 76, 84, 89, 92, 98, 111, 115, 121, 126, 146, 149, 172, 182, 188, 189, 195, 198, 204, 213, 244, 254, 259, 259, 265, 273, 276, 278, 286, 290, 297, 298, 303, 305, 314, 324, 554, 557, 569, 573, 625, 628, 637, 642, 648, 651, 691, 700], "q = (0, 1/2, 1/2)": [33, 39, 47, 48, 52, 63, 76, 77, 85, 86, 98, 103, 109, 121, 122, 128, 131, 150, 184, 186, 187, 190, 192, 194, 206, 213, 244, 256, 258, 261, 265, 269, 274, 281, 284, 287, 293, 299, 302, 305, 308, 320, 549, 554, 569, 572, 620, 627, 634, 638, 652, 674, 681, 704], "q = (0, 1/2, 0)": [36, 40, 45, 51, 52, 64, 71, 78, 86, 88, 93, 105, 106, 114, 122, 128, 135, 148, 176, 176, 182, 191, 192, 201, 205, 214, 245, 256, 262, 262, 267, 267, 275, 276, 286, 288, 298, 301, 302, 304, 311, 327, 552, 555, 566, 580, 625, 625, 633, 642, 652, 655, 684, 706], "q = (1/2, 1/2, 1/2)": [41, 41, 66, 69, 78, 80, 86, 88, 97, 98, 108, 115, 119, 125, 134, 143, 149, 151, 166, 172, 175, 182, 183, 191, 196, 203, 240, 241, 261, 266, 270, 276, 279, 282, 285, 286, 298, 303, 304, 311, 330, 330, 556, 557, 575, 584, 628, 628, 635, 638, 641, 644, 685, 698], "q = (1/2, 0, 0)": [42, 50, 53, 70, 80, 80, 87, 90, 96, 103, 111, 115, 117, 126, 132, 137, 146, 147, 166, 169, 183, 184, 187, 189, 196, 201, 237, 240, 262, 270, 270, 274, 279, 281, 284, 285, 300, 302, 306, 307, 332, 333, 552, 557, 572, 587, 627, 628, 635, 638, 641, 644, 686, 700], "q = (1/2, 1/2, 0)": [46, 52, 60, 67, 70, 82, 85, 92, 95, 103, 105, 108, 118, 121, 136, 141, 144, 144, 165, 171, 180, 181, 185, 190, 195, 202, 238, 241, 263, 266, 273, 275, 282, 284, 285, 288, 295, 300, 311, 312, 328, 331, 552, 561, 584, 590, 626, 626, 630, 635, 640, 640, 684, 699], "q = (1/2, 0, 1/2)": [46, 46, 65, 70, 76, 78, 88, 88, 96, 107, 111, 113, 113, 121, 139, 141, 148, 149, 171, 176, 181, 184, 185, 187, 192, 203, 239, 240, 264, 265, 273, 274, 276, 277, 285, 288, 295, 303, 306, 308, 331, 332, 553, 553, 576, 578, 626, 627, 636, 639, 645, 649, 686, 699]}, "dispersion_cm-1": {"(ζ, 0, 0)": {"ζ = 0": [0, 0, 0, 50, 65, 69, 72, 76, 84, 86, 92, 107, 111, 116, 127, 128, 132, 146, 164, 169, 184, 192, 196, 197, 204, 216, 255, 256, 258, 262, 263, 267, 278, 281, 286, 296, 301, 302, 306, 306, 308, 331, 549, 565, 568, 576, 625, 626, 637, 640, 644, 648, 693, 699], "ζ = 1/4*": [28, 35, 59, 64, 69, 75, 86, 87, 92, 94, 102, 109, 113, 121, 123, 128, 147, 149, 160, 165, 184, 189, 191, 192, 201, 204, 243, 250, 259, 268, 270, 272, 279, 280, 285, 289, 298, 301, 305, 307, 324, 333, 550, 561, 570, 582, 626, 629, 635, 640, 643, 645, 688, 700], "ζ = 1/2": [42, 50, 53, 70, 80, 80, 87, 90, 96, 103, 111, 115, 117, 126, 132, 137, 146, 147, 166, 169, 183, 184, 187, 189, 196, 201, 237, 240, 262, 270, 270, 274, 279, 281, 284, 285, 300, 302, 306, 307, 332, 333, 552, 557, 572, 587, 627, 628, 635, 638, 641, 644, 686, 700]}, "(0, ζ, 0)": {"ζ = 0": [0, 0, 0, 50, 62, 65, 72, 76, 84, 88, 92, 107, 113, 116, 128, 130, 134, 146, 169, 176, 187, 194, 196, 197, 204, 216, 244, 257, 258, 262, 263, 266, 278, 278, 286, 296, 301, 303, 305, 306, 308, 322, 549, 565, 568, 575, 625, 625, 635, 637, 644, 656, 693, 702], "ζ = 1/4*": [22, 25, 44, 48, 58, 64, 68, 77, 80, 88, 100, 105, 112, 117, 121, 129, 131, 151, 172, 176, 187, 189, 194, 201, 204, 215, 244, 256, 259, 262, 265, 267, 275, 280, 287, 291, 299, 302, 302, 305, 310, 325, 550, 561, 566, 578, 624, 626, 633, 643, 645, 656, 688, 704], "ζ = 1/2": [36, 40, 45, 51, 52, 64, 71, 78, 86, 88, 93, 105, 106, 114, 122, 128, 135, 148, 176, 176, 182, 191, 192, 201, 205, 214, 245, 256, 262, 262, 267, 267, 275, 276, 286, 288, 298, 301, 302, 304, 311, 327, 552, 555, 566, 580, 625, 625, 633, 642, 652, 655, 684, 706]}, "(0, 0, ζ)": {"ζ = 0": [0, 0, 0, 50, 61, 65, 72, 78, 84, 89, 92, 107, 111, 116, 128, 129, 132, 146, 169, 181, 183, 192, 196, 197, 204, 218, 244, 256, 258, 262, 263, 269, 278, 280, 286, 296, 296, 301, 305, 306, 308, 324, 549, 566, 568, 576, 625, 625, 637, 640, 644, 654, 693, 699], "ζ = 1/4*": [15, 25, 35, 42, 63, 66, 67, 80, 83, 88, 90, 109, 109, 117, 120, 125, 140, 150, 170, 181, 185, 191, 196, 199, 203, 216, 244, 255, 259, 261, 264, 270, 278, 279, 286, 293, 297, 299, 302, 306, 311, 324, 550, 563, 569, 574, 625, 627, 637, 642, 645, 653, 692, 700], "ζ = 1/2": [29, 29, 44, 55, 57, 63, 65, 76, 84, 89, 92, 98, 111, 115, 121, 126, 146, 149, 172, 182, 188, 189, 195, 198, 204, 213, 244, 254, 259, 259, 265, 273, 276, 278, 286, 290, 297, 298, 303, 305, 314, 324, 554, 557, 569, 573, 625, 628, 637, 642, 648, 651, 691, 700]}}, "density_of_states": {"bin_width_cm-1": 40, "percent_of_modes": [2, 10, 13, 8, 12, 4, 13, 14, 3, 0, 0, 0, 0, 3, 4, 7, 5, 4]}, "mean_frequency_cm-1": 281, "mean_frequency_by_element_cm-1": {"Sr": 134, "Sb": 250, "F": 307}, "debye_temperature_of_the_mean_frequency_K": 540, "widest_gap_cm-1": 210, "branch_groups": [{"branches": 26, "range_cm-1": [0, 226], "kinetic_energy_percent": {"F": 66, "Sr": 21, "Sb": 13}}, {"branches": 16, "range_cm-1": [237, 338], "kinetic_energy_percent": {"F": 88}}, {"branches": 4, "range_cm-1": [548, 590], "kinetic_energy_percent": {"F": 99}}, {"branches": 8, "range_cm-1": [620, 712], "kinetic_energy_percent": {"F": 84, "Sb": 16}}], "zero_point_energy_meV_per_atom": 52.3, "vibrational_free_energy_meV_per_atom": {"50 K": 52, "100 K": 49, "200 K": 34, "298 K": 11, "600 K": -99, "1000 K": -303}, "vibrational_entropy_J_per_K_mol_atoms": {"50 K": 3.1, "100 K": 8.8, "200 K": 19.0, "298 K": 26.7, "600 K": 42.3, "1000 K": 54.6}, "isochoric_heat_capacity_J_per_K_mol_atoms": {"50 K": 5.4, "100 K": 11.4, "200 K": 17.7, "298 K": 20.7, "600 K": 23.6, "1000 K": 24.4}, "isochoric_specific_heat_at_298_K_J_per_g_K": 0.544, "mean_on_site_force_constant_N_per_m": {"Sr": 112, "Sb": 825, "F": 150}, "rms_displacement_along_one_axis_at_298_K_Å": {"Sr": 0.109, "Sb": 0.107, "F": 0.151}, "rms_displacement_along_one_axis_at_0_K_Å": {"Sr": 0.043, "Sb": 0.037, "F": 0.07}, "rms_displacement_by_axis_at_298_K_Å": {"Sr": {"a": 0.102, "b": 0.113, "c": 0.118}, "Sb": {"a": 0.108, "b": 0.101, "c": 0.113}, "F": {"a": 0.147, "b": 0.15, "c": 0.161}}}, "structure": {"cell": {"a": 4.716, "b": 7.368, "c": 8.068, "alpha": 104.03, "beta": 83.98, "gamma": 98.64}, "sites": [["Sr", "2i", 0.2423, 0.3234, 0.3459], ["Sb", "2i", 0.3296, 0.1828, 0.8203], ["F", "2i", 0.0947, -0.0506, 0.8206], ["F", "2i", 0.1923, 0.1822, 0.6064], ["F", "2i", 0.0365, 0.3173, 0.9388], ["F", "2i", 0.2547, 0.6005, 0.5808], ["F", "2i", 0.4266, 0.5914, 0.1969], ["F", "2i", 0.5377, 0.8074, 0.9631], ["F", "2i", 0.6191, 1.0373, 0.705]], "relaxed_in": "r²SCAN", "starting_structure": "a guess, made by putting other elements into another crystal's structure, and relaxing or resizing it with learned potentials"}, "ground_state": {"method": "r²SCAN", "program": "dft", "energy_above_hull_meV_per_atom": 0, "magnetic_order": "none"}, "notes_on_the_results": {"notes": ["The zone's boundary is listed only where a wave doubles the cell. The softest mode there has 44% of its kinetic energy on Sr, 30% on F and 25% on Sb, and moves the atoms mostly along a.", "The remaining notes are on the crystal's structure and ground state.", "The crystal's relaxation moved far from the starting structure."]}, "run_times": {"this_property": ["r²SCAN single point, 244 runs: from 8 s (18 atoms, 64 k-points) to 27 s (36 atoms, 32 k-points) on 16 vCPUs (AMD EPYC), summing to 68 min.", "r²SCAN DFPT permittivity and Born charges with their ground state (18 atoms, 36 k-points, further k-points of its own for the field's response): 20 s on 16 vCPUs (AMD EPYC).", "phonopy, phonon spectrum and thermal properties from given force constants (18 atoms): 7 s on 4 vCPUs (AMD EPYC).", "phonopy, phonon density of states from given force constants (18 atoms): 4 s on 4 vCPUs (AMD EPYC).", "phonopy, phonon dispersion from given force constants (18 atoms): 2 s on 4 vCPUs (AMD EPYC).", "Together these used 18 vCPU-hours."]}}